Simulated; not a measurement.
{"property": "nucleation of a metal on a surface: a small cluster, flat against heaped", "metal": "Mg", "atoms": 4, "substrate": "TiN(111), with a full layer of F in the places of the next N", "series": ["Mg clusters on TiN(111), with a full layer of F in the places of the next N, by the number of atoms", "Clusters of 4 atoms on TiN(111), with a full layer of F in the places of the next N, by the metal", "Clusters of 4 Mg atoms, by the substrate"], "slab": "The slab was cut from the bulk crystal, with 7 atomic layers, of which 4 are Ti. The lowest 3 are held at the bulk's places. A held layer of O covers its back. Its cell has 108 atoms. The full, ordered layer is an idealised ending.", "method": "Plane-wave PAW DFT, with a dipole correction, a 3×3 k-mesh and 0.15 eV of Gaussian smearing, from which the energies are extrapolated to none. r²SCAN+rVV10 (cutoff 570 eV) chose the structures. RPBE (510 eV) and PBEsol (510 eV) relaxed those again wherever they give a value, with no wider search. All are on r²SCAN+rVV10's lattice. In the DFT code each final energy had a search for lower electronic states with collinear spins, which doesn't try every magnetic order. There is no spin–orbit, zero-point or thermal term, and no vibrations were calculated. The free atom is in each method's lowest state, which needn't be the real atom's.", "search": "The learned potentials PET-MAD-S v1.6.0 and PET-OMat-S v1.0.0 (with D3) and a third one relaxed 522 random, grown and altered starts, some of them as deep as the lone adatom, and any that split or came within 4.3 Å of its periodic image was dropped. r²SCAN+rVV10 at 450 eV on a 2×2 k-mesh shifted off Γ began to relax 31 of their low structures, and went on with 13, of which 5 had the full settings. A potential also chose some of the relaxations' steps, but every structure here ends on DFT's own forces (at most 0.06 eV/Å, or 0.08 in the other relaxed methods). RPBE's values for the lone adatom are from another structure, which another search had chosen, and which is 0.16 eV lower in that method. The lone adatom was relaxed from a structure that another search had found.", "definitions": "A cluster is heaped if an atom sits on top of others, or stands over 1.2 Å above one and clearly further from the slab, so an upright one counts. Any other is called flat, and can be tilted, puckered or even three-dimensional. Either may be a saddle. One under which a bond of the slab has parted counts apart, as reacted. Reactions, alloying and defects weren't searched for. But for their difference, the energies are of the lower of flat and heaped, and a positive binding is a gain.", "known_errors": "This method missed our own marks against measurements. In r²SCAN+rVV10, dimers' binding on metals had a median error of 47% (0.09 eV; always guessing the measured median gives 34%), too strong in 6 of 14, with the right sign in 10 of 11 changes over 0.1 eV. Lone atoms' binding, nearly all on metals, had a median error of 26% (0.53 eV; always guessing the measured median gives 15%), too strong in 21 of 26, with the right sign in 48 of 62 changes over 0.1 eV. Whether the flat cluster of six is the lower gave the observed wetting in 50 of 59 pairs, and wrongly said 'wets' in 9 and 'does not wet' in 0, while guessing that metals alone are wetted gets 50. No nitride, silica or passivated face was among these. A search of twice the effort from another seed, on 25 random pairs of this sort, ended over 0.1 eV lower for 8 of 129 structures and as much higher for 1 (by at most 1.2 eV, or 11% of that one's binding against free atoms). It found 6 forms that the first hadn't, and missed 3. With a denser mesh (and a metal one layer thicker) or a wider sheet, the binding per atom of 12 clusters of four against free atoms moved by at most 0.09 eV (2%). Heaped less flat moved by at most 0.11 eV (10% of its mean size), but for one case whose new search missed the lowest heap, by 2.0 eV.", "doubts": ["Some of these results are doubtful; see the notes after them."], "energies_eV": {"heaped less flat, for the whole cluster (positive if flat is lower)": {"r²SCAN+rVV10": -0.03, "PBEsol": 0.02}, "binding per atom, against lone adatoms": {"r²SCAN+rVV10": 0.47, "RPBE": 0.32, "PBEsol": 0.53}, "binding of the last atom, against a lone adatom": {"r²SCAN+rVV10": 0.6, "RPBE": 0.37, "PBEsol": 0.61}, "energy per atom over the bulk metal": {"r²SCAN+rVV10": 1.15, "RPBE": 0.99, "PBEsol": 1.18}, "binding per atom, against free atoms": {"r²SCAN+rVV10": 0.67, "RPBE": 0.34, "PBEsol": 0.54}, "binding against two clusters, of 2 and 2 atoms": {"r²SCAN+rVV10": 0.9, "RPBE": 0.5, "PBEsol": 0.86}}, "agreement_on_the_sign": {"heaped less flat, for the whole cluster (positive if flat is lower)": "too close to tell, as a value is within 0.05 eV of zero", "binding per atom, against lone adatoms": "all 3 methods agree"}, "changes_of_form": ["In RPBE the flat cluster became heaped."], "reacted_over_the_lowest_intact_in_r²SCAN+rVV10_eV": -0.45, "structures_in_r²SCAN+rVV10": {"surface_cell_ang": [[10.35, 0.0], [-5.17, 8.96]], "flat": {"shape": "planar", "raised_atoms": 0, "distances_between_neighbours_ang": [2.97, 2.98, 2.99], "each_atom's_nearest_in_the_slab_ang": ["F 2.11, F 2.14, F 2.17", "F 2.32", "F 2.30", "F 2.10, F 2.14, F 2.18"], "heights_over_the_clean_slab's_highest_atom_but_H_ang": [1.62, 2.41, 2.39, 1.62], "largest_move_of_a_slab_atom_but_H_ang": 0.5, "atoms'_Hirshfeld_moments_muB": [0.0, 0.0, 0.0, 0.0], "moment_of_the_cell_muB": 0.0, "work_function_eV": 3.56, "binding_within_the_cluster_lifted_off_and_frozen_eV": 0.35, "binding_of_that_frozen_cluster_to_the_slab_eV": 2.3, "distance_to_its_periodic_image_ang": 5.2, "atoms_from_its_middle_ang": ["Mg 3.39 2.52 -0.39", "Mg 1.52 0.33 0.40", "Mg -1.04 -1.16 0.38", "Mg -3.88 -1.68 -0.39"], "nearest_slab_atoms_ang": ["F -5.55 -1.73 -1.65", "F 4.27 3.95 -1.66", "F 4.41 1.34 -1.85", "F -3.37 -3.16 -1.85", "F 1.93 2.76 -1.98", "F -3.36 -0.30 -1.98", "F -0.71 -1.67 -1.83", "F 1.80 -0.22 -1.84", "Ti -2.37 -1.82 -3.28", "Ti 2.75 1.14 -3.28", "F -0.72 1.24 -1.94"]}, "heaped": {"shape": "three-dimensional", "raised_atoms": 1, "distances_between_neighbours_ang": [2.86, 2.86, 2.86], "each_atom's_nearest_in_the_slab_ang": ["F 2.09, F 2.09", "F 2.09, F 2.09", "F 2.09, F 2.09", "F 3.32"], "heights_over_the_clean_slab's_highest_atom_but_H_ang": [1.83, 1.83, 1.83, 3.28], "largest_move_of_a_slab_atom_but_H_ang": 0.29, "bader_charge_e": 2.19, "atoms'_Hirshfeld_moments_muB": [0.0, 0.0, 0.0, 0.0], "moment_of_the_cell_muB": 0.0, "work_function_eV": 3.32, "binding_within_the_cluster_lifted_off_and_frozen_eV": 0.65, "binding_of_that_frozen_cluster_to_the_slab_eV": 2.04, "distance_to_its_periodic_image_ang": 7.0, "atoms_from_its_middle_ang": ["Mg -1.23 2.14 -0.36", "Mg -1.23 -2.13 -0.36", "Mg 2.47 0.00 -0.36", "Mg 0.00 0.00 1.08"], "nearest_slab_atoms_ang": ["F -0.15 -2.92 -1.96", "F 2.60 -1.33 -1.96", "F -2.46 -1.59 -1.96", "F -2.46 1.59 -1.96", "F -0.15 2.92 -1.97", "F 2.60 1.33 -1.96", "F 0.00 0.00 -2.23", "F 5.10 0.00 -2.10", "F -2.55 4.41 -2.10", "F -2.55 -4.42 -2.10", "Ti 3.46 0.00 -3.48", "Ti -1.74 3.00 -3.48", "Ti -1.73 -3.00 -3.48"]}, "reacted": {"shape": "three-dimensional", "distances_between_neighbours_ang": [2.92, 2.93, 3.37], "each_atom's_nearest_in_the_slab_ang": ["F 2.08, F 2.09, F 2.11", "F 1.92", "F 2.10, F 2.10", "F 1.86"], "heights_over_the_clean_slab's_highest_atom_but_H_ang": [1.58, 3.07, 1.8, 1.4], "slab_bonds_parted": {"F–Ti": 3}, "largest_move_of_a_slab_atom_but_H_ang": 3.22, "atoms'_Hirshfeld_moments_muB": [0.0, 0.0, 0.0, 0.0], "moment_of_the_cell_muB": 0.0, "work_function_eV": 3.14, "distance_to_its_periodic_image_ang": 5.9, "atoms_from_its_middle_ang": ["Mg 1.48 -2.09 -0.38", "Mg 0.23 0.09 1.11", "Mg 0.90 2.64 -0.16", "Mg -2.61 -0.64 -0.56"], "nearest_slab_atoms_ang": ["F -1.68 -0.17 0.98", "F 2.24 -3.53 -1.68", "F -0.07 -2.31 -1.77", "F -0.11 3.64 -1.70", "F 2.21 2.31 -1.77", "F 2.27 -0.84 -1.89", "F -0.19 0.90 -1.85", "Ti -1.98 0.68 -3.18", "Ti -2.00 -2.13 -3.16", "Ti 0.58 2.27 -3.27", "Ti -4.53 -0.73 -3.15", "F -2.83 2.31 -1.98", "Ti 0.46 -0.72 -3.21", "Ti 3.24 -2.31 -3.22"]}}, "lone_adatom": {"binding_against_the_free_atom_eV": {"r²SCAN+rVV10": 0.2, "RPBE": 0.02, "PBEsol": 0.01}, "in_r²SCAN+rVV10": {"each_atom's_nearest_in_the_slab_ang": ["F 2.06, F 2.06, F 2.08"], "heights_over_the_clean_slab's_highest_atom_but_H_ang": [1.55], "largest_move_of_a_slab_atom_but_H_ang": 0.29, "bader_charge_e": 1.02, "atoms'_Hirshfeld_moments_muB": [0.8], "moment_of_the_cell_muB": 0.9, "work_function_eV": 3.8}}, "free_atom's_unpaired_electrons": {"r²SCAN+rVV10": 0.0, "RPBE": 0.0, "PBEsol": 0.0}, "bulk_metal_cohesive_energy_eV": {"r²SCAN+rVV10": 1.82, "RPBE": 1.33, "PBEsol": 1.72}, "clean_slab_in_r²SCAN+rVV10": {"work_function_eV": 4.28}, "other_runs": "Those of the lone adatom, the clean slab and the other references are in this pair's record of two atoms, and each smaller cluster's in its own.", "notes_on_the_results": {"doubts": ["With 4 Mg a reacted structure lies lower in r²SCAN+rVV10, so the intact ones that the energies use are only metastable."]}, "run_times": ["relaxations with a learned potential, and not DFT, 5 runs (112 atoms): 2 to 19 s each on one shared H100.", "search for a cluster's structures on the learned potential PET-MAD-S v1.6.0 (112 atoms): 343 s on 8 vCPUs (Intel Xeon).", "search for a cluster's structures on the learned potential PET-OMat-S v1.0.0 (112 atoms): 291 s on 8 vCPUs (Intel Xeon).", "r²SCAN+rVV10 points of a first look at a cluster, in the DFT code, 8 runs (112 atoms): 11 to 12 s each on one H100.", "r²SCAN+rVV10 points of a first look at a cluster (first steps chosen on PET-MAD-S v1.6.0, corrected to them), in the DFT code, 11 runs (112 atoms): 20 to 39 s each on one H100.", "r²SCAN+rVV10 points of a first look at a cluster (first steps chosen on PET-OMat-S v1.0.0, corrected to them), in the DFT code, 12 runs (112 atoms): 17 to 30 s each on one H100.", "r²SCAN+rVV10 points that relax a cluster (first steps chosen on PET-MAD-S v1.6.0, corrected to them), in the DFT code, 5 runs (112 atoms): 21 to 43 s each on one H100.", "r²SCAN+rVV10 points that relax a cluster (first steps chosen on PET-OMat-S v1.0.0, corrected to them), in the DFT code, 4 runs (112 atoms): 19 to 38 s each on one H100.", "r²SCAN+rVV10 points that relax a cluster, with the search for lower states (first steps chosen on PET-MAD-S v1.6.0, corrected to them), in the DFT code, 2 runs (112 atoms): 67 to 75 s each on one H100.", "r²SCAN+rVV10 points that relax a cluster, with the search for lower states, in the DFT code, 3 runs (112 atoms): 52 to 64 s each on one H100.", "search for a cluster's structures at the lone adatom's depth, on the learned potential PET-MAD-S v1.6.0 (112 atoms): 202 s on 16 vCPUs (AMD EPYC).", "search for a cluster's structures at the lone adatom's depth, on the learned potential PET-OMat-S v1.0.0 (112 atoms): 123 s on 16 vCPUs (AMD EPYC).", "RPBE points that relax a cluster, with the search for lower states (first steps chosen on PET-MAD-S v1.6.0, corrected to them), in the DFT code (112 atoms): 64 s on one H100.", "PBEsol points that relax a cluster, with the search for lower states (first steps chosen on PET-MAD-S v1.6.0, corrected to them), in the DFT code (112 atoms): 49 s on one H100.", "r²SCAN+rVV10 single points of a cluster lifted off its slab, with the search for lower states, in the DFT code, 2 runs (4 atoms): 12 to 19 s each on one H100.", "RPBE points that relax a cluster, with the search for lower states, in the DFT code (112 atoms): 34 s on one H100.", "PBEsol points that relax a cluster, with the search for lower states, in the DFT code (112 atoms): 35 s on one H100."]}